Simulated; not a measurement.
{"formula": "La2O2(SeO3)", "space_group": "Pc", "property": "effective masses", "method": {"name": "r²SCAN without spin–orbit coupling or phonons, as the bare bands' conductivity masses, averaged over each edge's carriers at 300 K", "program": "The DFT code and BoltzTraP2 26.3.1"}, "notes": ["A carrier's mass is the harmonic mean over directions.", "The distance to the next band is the least at one k-point, among the states within 0.1 eV of the edge.", "Values are capped at 50 mₑ. A heavier mass is only rough, and the interpolation's noise can make it far too light.", "Coordinates of k are in the reciprocal axes of the conventional cell.", "The remaining notes are on the crystal's structure and ground state.", "The gap in r²SCAN is typically 20 to 30% too narrow, by our tests."], "caution": "Some of these results are doubtful; see the notes after them.", "values": {"electron_mass_mₑ": 3.9, "electron_masses_by_direction_mₑ": {"at 19° from the normal to the bc plane": 2.0, "at 19° from c": 3.6, "along b": "over 50"}, "electron_density_of_states_mass_mₑ": 6.8, "effective_density_of_conduction_states_at_300_K_per_cm3": 4.4e+20, "conduction_bottom_at": "near k = (0.64, 0.48, −0.33)", "distance_to_the_next_conduction_band_eV": 0.01, "hole_mass_mₑ": 6.2, "hole_masses_by_direction_mₑ": {"at 7° from the normal to the ab plane": 2.9, "at 7° from a": 7.5, "along b": "over 50"}, "hole_density_of_states_mass_mₑ": 9.6, "effective_density_of_valence_states_at_300_K_per_cm3": 7.4e+20, "valence_top_at": "Γ", "distance_to_the_next_valence_band_eV": 0.0}, "structure": {"cell": {"a": 8.858, "b": 11.278, "c": 5.719, "beta": 108.39}, "sites": [["La", "2a", 0, 0.1097, 0], ["La", "2a", 0.338, 0.1154, 0.6548], ["La", "2a", 0.6402, 0.3838, 0.8163], ["La", "2a", 0.6615, 0.111, 0.3373], ["Se", "2a", 0.3237, 0.3697, 0.1417], ["Se", "2a", 0.9628, 0.3645, 0.4531], ["O", "2a", 0.0286, 0.2518, 0.6532], ["O", "2a", 0.1654, 0.0007, 0.8298], ["O", "2a", 0.2466, 0.261, 0.2734], ["O", "2a", 0.4498, 0.2902, 0.0253], ["O", "2a", 0.4567, 0.4427, 0.3846], ["O", "2a", 0.4938, 0.0119, 0.9921], ["O", "2a", 0.6073, 0.2129, 0.6736], ["O", "2a", 0.8197, 0.4312, 0.5529], ["O", "2a", 0.8339, 0.0018, 0.1665], ["O", "2a", 0.8457, 0.2883, 0.1967]], "relaxed_in": "r²SCAN", "starting_structure": "a guess, made by putting other elements into another crystal's structure, and relaxing or resizing it with learned potentials"}, "ground_state": {"method": "r²SCAN", "program": "dft", "energy_above_hull_meV_per_atom": 8, "magnetic_order": "none"}, "notes_on_the_results": {"notes": ["Electrons, whose edge lies at a point near k = (0.64, 0.48, −0.33): 2.02 mₑ at 19° from the normal to the bc plane, 3.58 at 19° from c and 440 along b, with a harmonic mean of 3.87. Their density-of-states mass, with all bands and valleys, is 6.75 mₑ. At the edge's own wavevector, the next band lies 0.30 eV higher. Among the states within 0.1 eV of the edge, that vertical distance falls to about 0.01 eV.", "Holes, whose edge lies at Γ: 2.90 mₑ at 7° from the normal to the ab plane, 7.49 at 7° from a and 110 along b, with a harmonic mean of 6.16. Their density-of-states mass, with all bands and valleys, is 9.58 mₑ. At the edge's own wavevector, the next band lies 0.12 eV lower. Among the states within 0.1 eV of the edge, that vertical distance falls to zero.", "The remaining notes are on the crystal's structure and ground state.", "The crystal lies 8 meV per atom above another structure of this formula, one from our own calculations in space group Cmc2_1."], "on_the_method": {"known_error": "We have no test on bands as narrow as its electrons' and holes', whose masses depend strongly on the functional, and whose real carriers often hop as small polarons."}}, "run_times": {"this_property": ["r²SCAN single point with band energies, 6 runs (32 atoms, 24 k-points): from 35 s (bands at 38 k-points) to 4.1 min (bands at 320 k-points) on 16 vCPUs (AMD EPYC), summing to 15 min.", "r²SCAN single point with band energies (32 atoms, 24 k-points, bands at 2 k-points): 37 s on 4 vCPUs (AMD EPYC).", "BoltzTraP2, band interpolation and Boltzmann transport (32 atoms, 11 bands, 644 irreducible k-points): 18 s on 4 vCPUs (Intel Xeon).", "Together these used 4.2 vCPU-hours."]}}